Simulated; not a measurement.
{"material": "amorphous La₃₆Si₃₆Mg₂₂Ti₆ oxynitride with 23% N", "family": "silicate, aluminate and oxynitride glasses", "design": {"Al": 0, "Mg": 22, "Sr": 0, "La": 36, "Y": 0, "Sc": 0, "Ta": 0, "Ti": 6, "nitrogen": 23}, "nominal_atomic_percent": {"La": 14.79, "Si": 14.79, "Mg": 9.04, "Ti": 2.46, "O": 45.38, "N": 13.55}, "method": "One small cell of this glass, which a learned potential quenched from the melt. r²SCAN in the DFT code relaxed the atoms without spin, in a cell whose volume the potential had set, and HSE06 was run on the result. A gap lies between a cell's highest filled and lowest empty levels at Γ, so tail and defect states count. The formation energy is from the elements' crystals and O₂ and N₂ molecules, with no correction. The quench is many orders of magnitude faster than any real melt's, and the glass has no hydrogen or pores, so a deposited film may be denser or lighter. This composition may crystallise, unmix or lose nitrogen when it is really melted.", "check_against_measurements": "None of these values has been checked against measurements.", "atoms_in_the_cell": {"La": 11, "Mg": 7, "N": 11, "O": 35, "Si": 12, "Ti": 2}, "shows_crystalline_order": false, "formation_energy_ev_per_atom": -2.771, "r2scan_gap_ev": 2.984, "hse06_gap_ev": 4.124, "relaxation": {"converged": true, "steps": 13, "energy_change_ev": -0.166, "largest_force_left_ev_per_angstrom": 0.067}, "structure_from_the_learned_potential": {"cubic_cell_side_angstrom": 10.258, "positions_angstrom": {"La": [[0.523, 5.837, 7.88], [9.243, 7.936, 4.396], [0.874, 3.485, 5.224], [4.707, 3.309, 5.134], [2.707, 7.092, 4.574], [8.151, 1.201, 5.199], [6.295, 1.556, 8.895], [9.251, 1.87, 1.746], [6.441, 5.483, 8.171], [0.23, 5.938, 1.559], [5.743, 6.436, 2.13]], "Mg": [[1.897, 2.216, 0.661], [3.133, 6.277, 10.149], [5.634, 2.071, 2.205], [3.009, 0.375, 8.95], [5.786, 8.457, 6.778], [0.904, 9.818, 6.449], [2.553, 8.784, 1.481]], "N": [[8.728, 6.13, 9.739], [7.813, 5.837, 3.868], [8.605, 4.289, 1.676], [4.505, 9.275, 5.416], [8.757, 1.222, 7.871], [6.003, 8.711, 2.994], [8.006, 3.478, 9.218], [8.888, 3.04, 4.042], [6.756, 8.232, 0.223], [9.316, 8.844, 9.215], [7.023, 0.928, 1.147]], "O": [[7.079, 7.092, 6.164], [6.321, 3.709, 3.136], [2.835, 3.591, 6.719], [9.175, 9.327, 6.393], [2.836, 4.344, 3.918], [4.759, 9.994, 9.465], [0.784, 6.054, 5.569], [2.955, 2.299, 9.232], [3.098, 1.373, 4.88], [6.977, 9.61, 7.816], [3.431, 9.681, 3.018], [0.463, 1.159, 5.061], [3.768, 2.713, 1.905], [3.589, 5.412, 1.601], [2.537, 4.951, 8.896], [6.598, 4.511, 6.016], [1.173, 8.263, 7.723], [5.056, 7.5, 8.418], [0.111, 2.278, 9.91], [1.445, 3.87, 1.726], [5.042, 1.424, 6.701], [4.915, 3.766, 8.325], [1.715, 9.663, 10.065], [8.572, 10.028, 3.362], [2.657, 0.183, 7.11], [1.254, 9.022, 4.666], [1.596, 7.369, 2.619], [1.243, 7.134, 9.997], [1.219, 0.983, 2.238], [4.108, 7.836, 0.567], [5.603, 1.006, 3.878], [10.163, 3.564, 7.494], [6.373, 5.114, 0.276], [5.108, 6.08, 4.565], [8.877, 7.968, 1.56]], "Si": [[2.979, 4.075, 2.298], [3.866, 0.461, 6.08], [9.388, 2.62, 8.626], [8.59, 9.788, 7.899], [4.93, 9.737, 3.801], [0.794, 8.575, 9.269], [7.962, 4.677, 0.171], [5.228, 8.464, 9.764], [3.284, 3.606, 8.297], [7.916, 4.207, 3.263], [8.368, 7.753, 10.235], [6.659, 5.9, 5.12]], "Ti": [[7.305, 9.501, 1.913], [1.776, 0.398, 3.869]]}}, "structure_relaxed_by_dft": {"cubic_cell_side_angstrom": 10.258, "positions_angstrom": {"La": [[0.608, 5.833, 7.885], [9.215, 7.95, 4.453], [0.833, 3.454, 5.25], [4.709, 3.36, 5.238], [2.728, 7.1, 4.515], [8.111, 1.203, 5.158], [6.319, 1.526, 8.908], [9.214, 1.815, 1.666], [6.434, 5.529, 8.152], [0.054, 5.959, 1.646], [5.826, 6.413, 2.095]], "Mg": [[1.94, 2.335, 0.674], [3.021, 6.212, 0.105], [5.604, 2.083, 2.238], [2.99, 0.376, 8.949], [5.819, 8.506, 6.727], [0.913, 9.799, 6.446], [2.596, 8.792, 1.455]], "N": [[8.69, 6.077, 9.749], [7.864, 5.828, 3.818], [8.546, 4.223, 1.66], [4.468, 9.272, 5.405], [8.826, 1.195, 7.89], [5.968, 8.717, 2.976], [7.998, 3.383, 9.241], [8.914, 3.018, 4.027], [6.723, 8.203, 0.198], [9.309, 8.813, 9.211], [6.981, 0.909, 1.142]], "O": [[7.132, 7.15, 6.078], [6.313, 3.689, 3.207], [2.744, 3.628, 6.776], [9.201, 9.301, 6.404], [2.807, 4.338, 3.984], [4.735, 9.967, 9.437], [0.757, 6.104, 5.547], [3.054, 2.305, 9.262], [3.088, 1.379, 4.865], [7.002, 9.627, 7.791], [3.424, 9.72, 2.992], [0.468, 1.134, 5.097], [3.738, 2.741, 1.947], [3.713, 5.441, 1.774], [2.617, 4.945, 8.988], [6.677, 4.552, 6.006], [1.209, 8.277, 7.757], [5.105, 7.525, 8.319], [0.183, 2.324, 9.894], [1.504, 4.035, 1.68], [5.015, 1.411, 6.701], [4.932, 3.779, 8.149], [1.703, 9.656, 10.082], [8.554, 10.01, 3.347], [2.628, 0.212, 7.109], [1.255, 9.007, 4.628], [1.683, 7.327, 2.538], [1.174, 7.106, 10.038], [1.223, 1.063, 2.279], [4.084, 7.79, 0.491], [5.609, 1.007, 3.897], [10.121, 3.614, 7.498], [6.323, 5.028, 0.233], [5.151, 6.079, 4.574], [8.838, 7.972, 1.539]], "Si": [[2.995, 4.117, 2.37], [3.838, 0.463, 6.076], [9.419, 2.615, 8.629], [8.612, 9.775, 7.895], [4.909, 9.757, 3.796], [0.795, 8.552, 9.297], [7.915, 4.608, 0.148], [5.199, 8.432, 9.699], [3.313, 3.616, 8.31], [7.908, 4.163, 3.268], [8.34, 7.726, 10.21], [6.713, 5.916, 5.083]], "Ti": [[7.262, 9.475, 1.888], [1.754, 0.422, 3.878]]}}, "run_times": ["a learned potential's quench at 7 K/ps in LAMMPS, 4 melts to a run, 4 runs (397 to 402 atoms): 3,661 to 4,724 s each on 4 vCPUs (AMD EPYC).", "a learned potential's quench of 6 small cells in LAMMPS (78 atoms): 261 s on 4 vCPUs (AMD EPYC).", "r²SCAN relaxation, 6 runs (78 atoms): 29 to 159 s each on 16 vCPUs (AMD EPYC, Intel Xeon).", "r²SCAN single point, 6 runs (78 atoms): 6 to 18 s each on 16 vCPUs (AMD EPYC, Intel Xeon).", "HSE06 single point, 6 runs (78 atoms): 14 to 42 s each on 16 vCPUs (AMD EPYC, Intel Xeon)."]}